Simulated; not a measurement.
{"formula": "Ac6MnGe2S14", "space_group": "P3", "property": "Bader charges", "method": {"name": "r²SCAN+rVV10, with Bader's analysis of the density", "program": "our DFT code", "known_error": "In our tests on over 100 crystals, our DFT code's and VASP's mean charges of an element differed by 0.01 e in the median, and by about 0.3 e at most, in perchlorates, where our DFT code's match a calculation with all the electrons."}, "notes": ["Sites are numbered by element in the order of the structure's list, and are given only where an element's atoms differ by 0.05 e or more.", "A Bader charge is not an oxidation state: in a salt it's usually smaller, and in an alloy it also counts how the atoms share the space.", "Our own script averages the atoms' charges, and gives any maximum of the density on a bond between two like atoms of a non-metal or metalloid to those atoms.", "The values leave out spin–orbit coupling.", "The remaining notes are on the crystal's structure and ground state.", "Without a U, the gap in r²SCAN+rVV10 of a compound with moments on an open d shell can be several times too narrow.", "r²SCAN+rVV10 can choose the wrong magnetic order, or give one to a crystal that really has none."], "caution": "The crystal's structure or ground state is in some doubt; see the notes after the results.", "structure": {"cell": {"a": 10.683, "c": 5.899}, "sites": [["Mn", "1a", 0, 0, 0.0026], ["Ac", "3d", 0.1243, 0.3572, 0.2655], ["Ac", "3d", 0.3571, 0.2346, 0.7556], ["Ge", "1b", "1/3", "2/3", 0.8466], ["Ge", "1c", "2/3", "1/3", 0.3357], ["S", "1b", "1/3", "2/3", 0.4764], ["S", "1c", "2/3", "1/3", 0.9665], ["S", "3d", 0.0811, 0.2406, 0.7641], ["S", "3d", 0.1132, 0.5891, 0.9869], ["S", "3d", 0.2408, 0.1574, 0.2375], ["S", "3d", 0.5231, 0.1139, 0.479]], "relaxed_in": "r²SCAN+rVV10", "starting_structure": "a guess, made by putting other elements into another crystal's structure, and relaxing or resizing it with learned potentials"}, "values": {"mean_charges_e": {"Mn": 1.23, "Ac": 2.1, "Ge": 1.45, "S": -1.19}, "charges_of_unlike_sites_e": {"S1": -1.1, "S2": -1.08, "S3": -1.34, "S4": -1.08, "S5": -1.34, "S6": -1.09}, "mean_basin_volumes_Å3": {"Mn": 12.1, "Ac": 23.9, "Ge": 12.2, "S": 28.8}}, "ground_state": {"method": "r²SCAN+rVV10", "program": "our DFT code", "energy_above_hull_meV_per_atom": 0, "magnetic_order": "ferromagnetic", "kind_of_order_is_decided_in_this_method": false}, "notes_on_the_results": {"notes": ["The remaining notes are on the crystal's structure and ground state.", "The magnetic order is undecided, since the lowest states are too close to rank with confidence.", "The gap depends on the order: in r²SCAN+rVV10 and on the same k-points, another state, with opposed spins and no net moment, has a gap that is 0.10 eV wider."]}, "run_times": {"this_property": ["Our DFT code, r²SCAN+rVV10 single point with Bader charges (23 atoms, 128 k-points, spin-polarised): 4.3 min on 16 vCPUs (Intel Xeon)."]}}